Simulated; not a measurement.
{"material": "P-4m2 Ga₂AsP(001) [zincblende (100)] on Pca2₁ Bi₂WO₆(010)", "family": "junctions of semiconductors and insulators", "design": {"substrate": "Bi2WO6", "film": "Ga2AsP", "fit": 1}, "method": "Our DFT code. r²SCAN+rVV10 with PAW at 480 eV and a dipole correction, on two stoichiometric slabs that meet at one interface, in vacuum. A metal's slab is about 12 Å thick, and another's about 18 to 22 Å, or less in the densest crystals. The learned potential PET-MAD, with D3, thins the strained film, relaxes each slab's far face, and searches the placings of a few stored endings. It moves a magnetic metal, and some other magnets, only as a whole, and those thin as a usual metal does. For up to three pairs of endings, DFT then relaxes up to 6 Å on each side of the interface, with the rest of the film rigid, and the same atoms of each slab alone. The values are those of the pair with the highest work of separation less the cost of its two cuts, which is the potential's less what the bare slabs gain in DFT. Band edges are the unstrained bulk crystals' in HSE06, plus spin–orbit shifts from r²SCAN in VASP where an element is as heavy as Cu (in a magnet, only with Se, Br, Te or I). They are lined up by the atoms' potentials in each slab's middle, and followed to the interface along any field there. Where a metal's carriers enter r²SCAN's own bands, they are read just behind the relaxed atoms. The crystals were relaxed once beforehand in VASP's r²SCAN+rVV10, and PET-MAD ranked their faces.", "check_against_measurements": {"summary": "The valence offsets were compared with published measurements on 103 pairs, whatever face was measured, and the conduction offsets on 40, many of them derived from measured gaps. They were 0.91 and 0.93 eV off (root mean square). Half of the valence offsets were within 0.38 eV, but 19 missed by over 1 eV, and the worst by 3.9 eV. Sorted afterwards, those with a face that is said to be made neutral by a partly filled plane, or with a warning of a field, did no better than predicting no change, and those with a gap of over 6 eV were about 1.2 eV off. The work and the dipole are unchecked. About a fifth of the library was added after this comparison: most of its magnets, ordered alloys and semimetals, every crystal of over 24 atoms, and those with Pr, Nd or a noble gas.", "properties": {"valence offset": {"bar": "missed, with a mean error in a change of 0.92 eV, against a bar of 0.35 and 1.76 for predicting no change", "least_change_taken_as_resolved": "0.95 eV"}, "conduction offset": {"bar": "missed, with a mean error in a change of 0.70 eV, against a bar of 0.35 and 1.42 for predicting no change", "least_change_taken_as_resolved": "0.95 eV"}}}, "no_result": "The band edges of bulk Bi₂WO₆ couldn't be calculated, so no DFT was run on the interface. The electrons did not reach self-consistency.", "run_times": ["structure search with the learned potential PET-MAD and D3 (104 atoms): 316 s on 16 vCPUs (AMD EPYC).", "r²SCAN+rVV10 potentials and edges of a bulk crystal in our DFT code, 2 runs (4 to 36 atoms): 7 to 12 s each on 16 vCPUs (AMD EPYC, Intel Xeon).", "HSE06 band edges of a bulk crystal in our DFT code (36 atoms): 23 s on 60 vCPUs (AMD EPYC).", "HSE06 band edges of a bulk crystal in our DFT code (4 atoms): 6 s on 16 vCPUs (AMD EPYC)."]}